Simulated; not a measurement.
{"property": "cleavage with guests", "host": "Rh", "host_structure": "fcc", "plane": "(1 1 1)", "guest": "Ru on Rh sites", "coverage": "4.0 per nm², which is 1 in 4 of the plane's own cells", "series": ["The cleavage of fcc Rh on (1 1 1), with guests on Rh sites, 1 in 4 cells", "The cleavage of fcc Rh on (1 1 1), with Ru on Rh sites"], "definition": "The guests lie in an ordered sheet at the cut. The work of separation is the energy to part the crystal at a cut, per unit area, and so is the sum of the two new faces' energies. The rigid one moves the two sides apart with no atom relaxed, and the traction is its slope with the opening. The relaxed work's change for each guest is the guest's energy on the new face less that in the crystal, which is the segregation energy in Rice and Wang's theory of embrittlement. A negative one weakens the crystal. The number of guests is fixed, as in a fast fracture, and every cell is neutral. The relaxed work takes them from their lowest form in the crystal to their lowest on a face, and the rigid one parts the crystal as it has relaxed around them. The rigid values are those of one cut. The cut one layer further along, or one that leaves the guests on the other half, can be weaker. Other defects of the same atoms in the crystal, such as an interstitial guest beside a vacancy, weren't searched, and may be lower. The z axis is the plane's normal, so a slab's upper face is (1 1 1).", "method": "r²SCAN in VASP 6.6.1 (a patched build), on 28 sites that are 15.4 Å thick, in a cell of 5.37 × 5.37 Å at 60°, with about 12.5 Å of vacuum once they're apart. The learned potential PET-MAD ranked the plane's cuts, of which r²SCAN's lowest was taken, and searched the clean faces for a reconstruction in this cell. It then relaxed the guest from the faces' outermost Rh sites, and from each sort of Rh site in the crystal, in 22 relaxations. r²SCAN relaxed the lowest forms, and every value and structure here is DFT's. In the crystal the plane's lattice and the cell's lean were held, and its height relaxed on the coarser mesh, so the traction at no opening isn't quite zero. Moments were tried with the guest in the crystal and on a face. In the guest's relaxations, the host's own atoms were given moments only on a face whose clean form has some. Proposed forms in which a layer peels off, or a whole dense plane of a clean face slides onto other sites, were left out, since in a metastable crystal they begin another phase. The slab's middle, with 4 of its atoms, was held as in the crystal. The rest was relaxed on 25 k-points, and the energy is on 75 k-points, with Methfessel–Paxton smearing of 0.16 eV and, where its faces differ, a dipole correction. A relaxation had that only if the slab has a gap and its two vacuum levels differ by over 1 eV. The closed cell has the same points in the plane, and its cut was opened by lengthening its third vector, with fewer points along that as it opens, which can move the curve's tail by up to 3% of the work. All values are from plane waves to 600 eV and the PAW datasets Rh_sv_GW and Ru_sv_GW. Stresses were corrected for the basis's Pulay stress. Moments, parallel on each face, were tried on any d elements among the atoms that lose bonds. A magnetic state is given if it's over 4 meV lower, so where moments are just setting in, a traction can be too high by a few per cent of the peak. PBEsol, RPBE and r²SCAN+rVV10 repeated the key energies, and the traction at r²SCAN's peak, as single points on its structures, strained to their own lattices, but for r²SCAN+rVV10, which is on r²SCAN's. The other functionals had the starting moments of r²SCAN's magnetic states, and tried no others. Bader's charges are from critic2. Neighbours are listed out to 3.28 Å, or to 1.22 times the nearest one's distance if that is more, and gaps are those on the k-mesh. There is no spin–orbit coupling, zero-point motion or temperature.", "known_errors": "On the cases calculated so far, the main method missed its check against published measurements, most of them taken from abstracts or at second hand: against solutes' measured enthalpies of segregation to elements' surfaces, the sign was right in 63 of 69. The size was off by 85% (0.33 eV) at the median of 30, and typically 1.7 times the measured one, and the order was right in 87% of the pairs whose measurements differ by over 30%. In a few tests, a finer k-mesh, a thicker slab or single points in a second code, our DFT code, moved a guest's change in the relaxed work by about 0.01 eV, or under 1% of its cell's work. A harder search of 9 random cases moved none by over 0.01 eV. Those forms are included, but a face, or a guest on a site, may have a lower one too. The changes in the rigid work and the traction depend far more on the guest's form, and on how it lies to the cut: with N in AlN, two equally low forms give the first as 0.0 and −1.0 eV. ", "doubts": ["Some of these results are doubtful; see the notes after them."], "change_in_the_relaxed_work_eV_per_guest": {"r2SCAN": 0.26, "PBEsol": 0.26, "RPBE": 0.27, "r2SCAN+rVV10": 0.25}, "agreement_on_that_change": "The methods agree on the sign. They span 0.02 eV, or 8% of their mean size.", "change_in_the_relaxed_work_percent": {"r2SCAN": 3.6, "PBEsol": 3.4, "RPBE": 4.6, "r2SCAN+rVV10": 3.0}, "change_in_the_rigid_work_eV_per_guest": {"r2SCAN": 0.31, "PBEsol": 0.31, "RPBE": 0.32, "r2SCAN+rVV10": 0.31}, "change_in_the_peak_traction_percent": {"r2SCAN": 4.3, "PBEsol": 3.3, "RPBE": 4.8, "r2SCAN+rVV10": 4.0}, "agreement_on_the_traction's_change": "The methods agree on the sign. They span 1.5 percentage points, or 37% of their mean size.", "relaxed_work_of_separation_J_per_m2": {"with_guests": {"r2SCAN": 4.71, "PBEsol": 5.07, "RPBE": 3.82, "r2SCAN+rVV10": 5.48}, "clean": {"r2SCAN": 4.54, "PBEsol": 4.91, "RPBE": 3.65, "r2SCAN+rVV10": 5.32}}, "peak_traction_GPa": {"with_guests": {"r2SCAN": 36.0, "PBEsol": 39.1, "RPBE": 31.2, "r2SCAN+rVV10": 38.6}, "clean": {"r2SCAN": 34.5, "PBEsol": 37.8, "RPBE": 29.8, "r2SCAN+rVV10": 37.1}}, "cut": {"bonds_broken_in_the_cell": "12 Rh–Rh of 2.69 Å", "outermost_atoms": "4 Rh on both faces", "gap_between_its_atomic_planes_ang": 2.19}, "perfect_crystal_r2SCAN": {"space_group": "Fm-3m (225)", "conventional_cell_to_which_the_indices_refer": {"a_ang": 3.8}, "atoms": [{"element": "Rh", "neighbours_ang": "12 Rh at 2.687", "bader_charge_e": 0.0}]}, "guest_in_the_crystal_r2SCAN": {"distance_from_the_cut's_middle_ang": 1.09, "neighbours_ang": "6 Rh at 2.674, 6 Rh at 2.687", "bader_charge_e": 0.22, "expansion_along_the_normal_on_the_coarser_mesh_ang": 0.03, "that_on_the_finer_mesh_estimated_from_its_remaining_stress_ang": -0.01, "starts_on_the_coarser_mesh": [{"start": "one of the search's", "ended": "as the one given"}], "structure": {"cell_ang": [[5.374, 0.0, 0.0], [2.687, 4.654, 0.0], [-2.687, -1.551, 15.387]], "atoms_ang": ["Rh 1.344 0.776 1.096", "Rh 2.687 1.552 3.292", "Rh 4.031 2.327 5.495", "Rh 5.374 3.103 7.693", "Rh 6.718 3.879 9.878", "Rh 8.068 4.658 12.104", "Rh 2.694 3.099 1.084", "Rh 4.031 3.878 3.292", "Rh 5.374 4.655 5.495", "Rh 6.718 5.431 7.693", "Rh 8.062 6.206 9.897", "Rh 9.405 6.974 12.104", "Rh 10.749 7.757 14.288", "Rh 4.031 0.784 1.084", "Rh 5.374 1.552 3.292", "Rh 6.718 2.326 5.495", "Rh 8.062 3.103 7.693", "Rh 9.405 3.879 9.897", "Rh 10.742 4.658 12.104", "Rh 12.092 5.430 14.288", "Rh 5.367 3.099 1.084", "Rh 6.718 3.879 3.311", "Rh 8.062 4.655 5.495", "Rh 9.405 5.430 7.694", "Rh 10.748 6.206 9.897", "Rh 12.092 6.981 12.093", "Rh 13.436 7.757 14.288", "Ru 9.405 5.430 14.288"]}}, "guest_on_a_face_r2SCAN": {"face": "upper", "height_over_the_host's_outermost_atom_ang": -0.05, "neighbours_ang": "3 Rh at 2.615, 6 Rh at 2.688", "bader_charge_e": 0.15, "moment_muB": 0.47, "work_function_eV": {"upper_face": 5.14, "lower_face": 5.12}, "moment_muB_per_cell": -0.12, "starts_on_the_coarser_mesh": [{"start": "one of the search's", "energy_eV": 0.04, "face": "upper", "height_over_the_host's_outermost_atom_ang": -0.06, "neighbours_ang": "3 Rh at 2.596, 6 Rh at 2.688"}, {"start": "a trial of moments", "ended": "as the one given"}], "structure": {"cell_ang": [[5.374, 0.0, 0.0], [2.687, 4.654, 0.0], [0.0, 0.0, 25.7]], "atoms_ang": ["Rh 1.344 0.775 6.294", "Rh 2.688 1.551 8.444", "Rh 4.031 2.326 10.620", "Rh 5.374 3.102 12.832", "Rh 6.718 3.878 15.025", "Rh 8.065 4.655 17.232", "Rh 2.687 3.102 6.296", "Rh 4.031 3.877 8.444", "Rh 5.375 4.653 10.617", "Rh 6.718 5.429 12.832", "Rh 8.062 6.205 15.047", "Rh 9.405 6.977 17.232", "Rh 10.755 7.753 19.386", "Rh 4.031 0.774 6.296", "Rh 5.374 1.551 8.444", "Rh 6.718 2.326 10.617", "Rh 8.062 3.102 12.832", "Rh 9.405 3.878 15.047", "Rh 10.745 4.655 17.232", "Rh 12.092 5.437 19.386", "Rh 5.375 3.102 6.296", "Rh 6.718 3.878 8.442", "Rh 8.061 4.653 10.617", "Rh 9.405 5.429 12.832", "Rh 10.749 6.205 15.047", "Rh 12.092 6.981 17.224", "Rh 13.430 7.753 19.386", "Ru 9.405 5.429 19.339"]}}, "clean_slab_r2SCAN": {"work_function_eV": 5.12, "largest_move_from_the_crystal's_sites_ang": 0.05}, "rigid_opening_with_guests_r2SCAN": {"columns": ["opening_ang", "energy_J_per_m2", "traction_GPa", "largest_moment_muB"], "rows": ["0 | 0.0 | 0.91 | –", "0.25 | 0.466 | 30.7 | –", "0.45 | 1.151 | 36.0 | –", "0.65 | 1.857 | 34.0 | –", "0.9 | 2.63 | 27.8 | 0.67", "1.4 | 3.703 | 15.6 | 0.89", "2.2 | 4.458 | 5.06 | 0.95", "apart | 4.791 | – | 0.88"]}, "rigid_opening_clean_r2SCAN": {"columns": ["opening_ang", "energy_J_per_m2", "traction_GPa"], "rows": ["0 | 0.0 | 0.17", "0.25 | 0.437 | 29.2", "0.45 | 1.093 | 34.5", "0.65 | 1.77 | 32.6", "0.9 | 2.513 | 26.8", "1.4 | 3.545 | 15.1", "2.2 | 4.276 | 4.88", "apart | 4.594 | –"]}, "notes_on_the_results": {"doubts": ["From either of two starts, a single point for r²SCAN's value kept under half the moments of the state that it repeats, so it may be another magnetic state's.", "From either of two starts, a single point for PBEsol's value kept under half the moments of the state that it repeats, so it may be another magnetic state's.", "From either of two starts, a single point for RPBE's value kept under half the moments of the state that it repeats, so it may be another magnetic state's.", "From either of two starts, a single point for r²SCAN+rVV10's value kept under half the moments of the state that it repeats, so it may be another magnetic state's.", "r²SCAN gave the host's atoms at the faces moments of up to 0.4 μB, though the crystal isn't a magnet. It tends to overstate metals' magnetism."]}, "run_times": ["r²SCAN relaxation of the crystal, in VASP (1 atoms): 168 s on 16 vCPUs (AMD EPYC).", "a search of cuts and their faces on the learned potential PET-MAD (7 atoms): 60 s on 16 vCPUs (Intel Xeon).", "r²SCAN relaxation of a slab, in VASP (7 atoms): 399 s on 16 vCPUs (AMD EPYC).", "r²SCAN trial of moments, in VASP (7 atoms): 632 s on 16 vCPUs (AMD EPYC).", "r²SCAN relaxation of a slab, from a shake, in VASP (7 atoms): 745 s on 16 vCPUs (AMD EPYC).", "a search of faces in a wider cell on the learned potential PET-MAD (28 atoms): 215 s on 16 vCPUs (AMD EPYC).", "r²SCAN relaxation of a slab, in VASP, 3 runs (28 atoms): 482 to 4,153 s each on 32 vCPUs (AMD EPYC, Intel Xeon).", "r²SCAN trial of moments, in VASP, 2 runs (28 atoms): 1,344 to 1,401 s each on 32 vCPUs (AMD EPYC).", "r²SCAN relaxation of a slab, from a shake, in VASP (28 atoms): 6,677 s on 32 vCPUs (AMD EPYC).", "a search of a guest's sites on the learned potential PET-MAD (28 atoms): 71 s on 16 vCPUs (AMD EPYC).", "r²SCAN single point of the closed cell, in VASP, 3 runs (28 atoms): 384 to 1,022 s each on 32 vCPUs (AMD EPYC, Intel Xeon).", "r²SCAN single point of a slab, in VASP, 5 runs (28 atoms): 1,616 to 8,606 s each on 32 vCPUs (AMD EPYC, Intel Xeon).", "r²SCAN single point of a partly opened cut, in VASP, 12 runs (28 atoms): 842 to 5,200 s each on 32 vCPUs (AMD EPYC).", "PBEsol relaxation of the crystal, in VASP (1 atoms): 27 s on 16 vCPUs (AMD EPYC).", "PBEsol single point of the closed cell, in VASP, 2 runs (28 atoms): 501 to 587 s each on 32 vCPUs (AMD EPYC).", "PBEsol single point of a slab, in VASP, 6 runs (28 atoms): 475 to 2,284 s each on 32 vCPUs (AMD EPYC, Intel Xeon).", "PBEsol single point of a partly opened cut, in VASP, 2 runs (28 atoms): 564 to 686 s each on 32 vCPUs (AMD EPYC).", "RPBE relaxation of the crystal, in VASP (1 atoms): 35 s on 16 vCPUs (AMD EPYC).", "RPBE single point of the closed cell, in VASP, 2 runs (28 atoms): 397 to 401 s each on 32 vCPUs (AMD EPYC, Intel Xeon).", "RPBE single point of a slab, in VASP, 6 runs (28 atoms): 646 to 2,624 s each on 32 vCPUs (AMD EPYC, Intel Xeon).", "RPBE single point of a partly opened cut, in VASP, 2 runs (28 atoms): 586 to 758 s each on 32 vCPUs (AMD EPYC).", "r²SCAN+rVV10 single point of the closed cell, in VASP, 2 runs (28 atoms): 573 to 840 s each on 32 vCPUs (AMD EPYC).", "r²SCAN+rVV10 single point of a slab, in VASP, 5 runs (28 atoms): 882 to 6,081 s each on 32 vCPUs (AMD EPYC, Intel Xeon).", "r²SCAN+rVV10 single point of a partly opened cut, in VASP, 2 runs (28 atoms): 1,077 to 1,178 s each on 32 vCPUs (AMD EPYC).", "r²SCAN relaxation of the crystal with its guest, in VASP (28 atoms): 981 s on 32 vCPUs (AMD EPYC)."]}